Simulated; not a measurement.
{"formula": "NaGe", "space_group": "C2/c", "property": "orbital make-up of the electronic states", "method": {"name": "r²SCAN, with Löwdin's projections of the states", "program": "our DFT code", "known_error": "In our tests on 61 crystals, our DFT code and VASP agreed within 0.05 eV on a centre and 1 point on a share nine times in ten, but another choice of orbitals often changes a share by 10 to 60% of itself, and typically moves a centre by 0.1 eV, or by 0.3 for an early metal's d and 0.7 for a metal's p."}, "notes": ["Our DFT code projects the states on free atoms' orbitals, made orthogonal by Löwdin's method, and our own script averages over energy, so counts and shares are approximate.", "A shell's centre is the mean energy of the middle 80% of its filled states, over all its element's atoms, and its marks are the means around their 10% and 90% points. Its count includes its share of the bonds, so a formally empty shell has one too.", "Energies are from the valence-band top, and states are counted down to −17 eV. A shell may have gaps between its marks, so its centre is a mean and needn't be a level. Weight in a distant band can pull a mark far out, and the centre too.", "The shares of the highest filled and the lowest empty state are means over any states that are degenerate with them. Those within 0.3 eV can differ, since a flatter band nearby can outweigh that state.", "The rest of the states lies in shells that aren't named, such as most elements' outer s, or in no orbital, as between the atoms. At the lowest empty state it is so large that the named shells are a poor description. Most metals' empty p shells aren't projected on, so their neighbours' counts and shares take in part of that weight."], "values": {"filled_shells": {"Ge 4s": {"electrons_per_atom": 1.6, "centre_eV": -7.33, "lower_mark_eV": -11.4, "upper_mark_eV": -3.5}, "Ge 4p": {"electrons_per_atom": 3.0, "centre_eV": -1.94, "lower_mark_eV": -7.0, "upper_mark_eV": -0.5}}, "shares_within_0.3_eV_of_the_valence_band_top_percent": {"Ge 4p": 95, "Ge 4s": 1, "the rest": 3}, "shares_within_0.3_eV_of_the_conduction_band_bottom_percent": {"Ge 4p": 41, "Ge 4s": 23, "the rest": 36}, "shares_of_the_highest_filled_state_percent": {"Ge 4p": 97, "Ge 4s": 1, "the rest": 2}, "shares_of_the_lowest_empty_state_percent": {"Ge 4s": 32, "Ge 4p": 25, "the rest": 43}}, "structure": {"cell": {"a": 12.182, "b": 6.546, "c": 11.185, "beta": 117.87}, "sites": [["Na", "8f", 0.1335, 0.0869, 0.4486], ["Na", "8f", 0.1435, 0.3351, 0.1416], ["Ge", "8f", 0.0682, 0.1951, 0.6866], ["Ge", "8f", 0.1003, 0.4623, 0.8623]], "relaxed_in": "r²SCAN", "starting_structure": "a guess, made by putting other elements into another crystal's structure, and relaxing or resizing it with learned potentials"}, "ground_state": {"method": "r²SCAN", "program": "our DFT code", "energy_above_hull_meV_per_atom": 0, "magnetic_order": "none"}, "notes_on_the_results": {"notes": ["The remaining notes are on the crystal's structure and ground state.", "At its size, the gap in r²SCAN is typically 20 to 40% too narrow, by our tests, and can be under half the real one."]}, "run_times": {"this_property": ["Our DFT code, r²SCAN single point with density of states (16 atoms, 5×5×5 k-mesh, 10×10×10 k-mesh for the density of states): 1.8 min on 16 vCPUs (Intel Xeon)."]}}